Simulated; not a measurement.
{"series": "Crystals of Br and Cu", "what_changes": "the composition, and with it the structure", "about": "These values are gathered from the members' own records, and the series may have further members that aren't given here. A pair of members is compared in the methods that have both. The methods disagree on it if two put it in opposite orders, each by more than any stated margin, and it's otherwise too close to tell if one is within that margin. Signs are counted likewise. A percentage is null where the mean size is within the margin. Agreement between methods doesn't show that they're right.", "quantities": [{"quantity": "the static energy of formation from the elements, in eV an atom", "methods_and_checks": ["Plane-wave PAW DFT, with no Hubbard U or spin–orbit coupling. rev-vdW-DF2 made the structures, and the other functionals are single points on those. Each energy had a search for lower electronic states, and is extrapolated to no smearing. optB88-vdW is close kin to rev-vdW-DF2, so their agreement shows little, and RPBE has no dispersion, which leaves layered and molecular crystals strained or unbound. Br is counted from the free molecule. This sort of solid hasn't been checked against measurements here."], "members": [{"member": "CuBr2 in C2/m (12)", "rev-vdW-DF2": -0.508, "r²SCAN+rVV10": -0.619, "optB88-vdW": -0.572, "RPBE": -0.281}, {"member": "CuBr in F-43m (216)", "rev-vdW-DF2": -0.39, "r²SCAN+rVV10": -0.459, "optB88-vdW": -0.453, "RPBE": -0.234}], "agreement": {"margin": 0.01, "all methods": {"on_each_member's_sign": {"agree": 2, "disagree": 0}, "on_each_pair's_order": {"agree": 1, "disagree": 0}}, "r²SCAN+rVV10 against rev-vdW-DF2": {"on_each_member's_sign": {"agree": 2, "disagree": 0}, "on_each_pair's_order": {"agree": 1, "disagree": 0}, "mean_difference": -0.09, "mean_absolute_difference_as_percent_of_the_mean_size": 20.0, "mean_absolute_difference_in_changes_between_members_as_percent_of_their_mean_size": 35.6}, "optB88-vdW against rev-vdW-DF2": {"on_each_member's_sign": {"agree": 2, "disagree": 0}, "on_each_pair's_order": {"agree": 1, "disagree": 0}, "mean_difference": -0.0635, "mean_absolute_difference_as_percent_of_the_mean_size": 14.1, "mean_absolute_difference_in_changes_between_members_as_percent_of_their_mean_size": 0.8}, "RPBE against rev-vdW-DF2": {"on_each_member's_sign": {"agree": 2, "disagree": 0}, "on_each_pair's_order": {"agree": 1, "disagree": 0}, "mean_difference": 0.192, "mean_absolute_difference_as_percent_of_the_mean_size": 42.7, "mean_absolute_difference_in_changes_between_members_as_percent_of_their_mean_size": 60.2}}}]}